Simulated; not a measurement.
{"material": "Ibam V₆Si₅(110) on R-3m Sr₃V₂O₈(01-12)", "family": "metals on semiconductors and insulators", "design": {"substrate": "Sr3V2O8", "film": "V6Si5", "fit": 1}, "method": "One abrupt interface between two stoichiometric slabs in vacuum, at 0 K, with the film strained to the substrate. Indices are on the axes of each space group's standard setting. Each crystal was relaxed beforehand in r²SCAN+rVV10 in VASP. The learned potential PET-MAD ranked its faces and endings, and with D3 chose the arrangement, and but for magnetic metals and some other magnets set the film's thinning and inner displacements and each slab's far face, which DFT holds as they are. r²SCAN+rVV10 in our DFT code (PAW, 480 eV, dipole correction) relaxed up to 6 Å on each side of the interface, and the same atoms of each slab alone, for up to three pairs of endings. The values are those of the pair with the highest work of separation less the cost of its two cuts, which is the potential's less what the bare slabs gain in DFT. Band edges are those of the unstrained bulk crystals in HSE06, plus any spin–orbit shift from r²SCAN in VASP, lined up by the atoms' potentials in each slab's middle, and followed to the interface along any field there.", "check_against_measurements": {"summary": "The barriers were compared with published measurements on 249 pairs, whatever face was measured and with a pair's two barriers related by its measured gap, and were 0.45 eV off for electrons and 0.53 for holes (root mean square), with the largest misses on wide gaps. Their differences between two substrates under one metal beat predicting none, though for electrons only narrowly without the gaps of over 5 eV, but those between two metals on one substrate didn't: they were 0.44 eV off against 0.38, though 70% of those measured at 0.2 eV or more had the right sign. The works were compared with those of 62 pairs, mostly from liquid drops on ceramics or glass and then raised by 28% (the median by which the solid metals' calculated surface energies exceed their liquids' measured surface tensions), and were 0.76 J/m² too high on average, most of all on nitrides, SiC and diamond, and their differences were worse than predicting none (1.04 against 0.54 J/m²). The dipole is unchecked. Where two metals' barriers were calculated to differ by 0.65 eV or more, the measured difference was typically a third of that, so a ranking of metals is the calculation's, and may not hold in real contacts. The 25 electron barriers that were calculated at 0.6 eV or less, with 1.5 eV or more for holes, were 0.5 eV too low on average. About a fifth of the library was added after this comparison: most of its magnets, ordered alloys and semimetals, every crystal of over 24 atoms, and those with Pr, Nd or a noble gas. Eleven electron barriers with those metals, seven of them Cr's, were then 0.77 eV off, or 0.43 without Cr on BN, which was 2.2 eV too low. Three more were stopped unfinished.", "properties": {"electron barrier": {"bar": "missed, with an error in a change of substrate of 0.63 eV, against a bar of 0.40 and 1.31 for predicting no change", "least_change_taken_as_resolved": "0.65 eV"}, "hole barrier": {"bar": "missed, with an error in a change of substrate of 0.80 eV, against a bar of 0.40 and 1.71 for predicting no change", "least_change_taken_as_resolved": "0.8 eV"}}, "failed": {"a barrier's change between two metals on one substrate": "an error of 0.44 eV, against a bar of 0.40 and 0.38 for predicting no change", "work of separation": "an error in a change of 1.04 J/m², against a bar of 0.45 and 0.54 for predicting no change"}}, "known_limit": "Against measurements of liquid metals on crystals with a gap, this method's works of separation did worse than predicting no change. They are those of ideal, clean faces, and can be many times the measured ones, above all on diamond, SiC and nitrides. Our DFT code often warns that a k-mesh, which is shifted off Γ, lacks the crystal's symmetry. For 107 bulk crystals with that warning, the HSE06 gaps were within 0.1 eV of VASP's. Its effect on the slabs is untested.", "warnings": ["Nothing tests how far the two crystals would react in time, or whether this interface could be grown. Other faces, endings or oxygen contents can give very different values."], "caution": "Some of these results are doubtful; see the notes after them.", "substrate": {"formula": "Sr3V2O8", "space_group": "R-3m", "lattice_lengths_A": [5.579, 5.579, 20.135], "face": "(01-12)", "cells_in_the_ending": 1, "outer_planes_before_relaxing": "SrO, O at 0.5 Å, V at 1.2 Å, SrO₂ at 1.9 Å", "on_the_relaxed_bare_face": "each element's outermost atom lies at a depth of 0.0 Å for O, 0.6 Å for Sr and 1.2 Å for V", "hse06_gap_eV": 5.23, "r2scan_rvv10_gap_without_spin_orbit_coupling_eV": 4.06, "spin_orbit_coupling_included": true, "bare_ionisation_energy_eV": 7.2, "bare_electron_affinity_eV": 1.97}, "film": {"formula": "V6Si5", "space_group": "Ibam", "lattice_lengths_A": [7.438, 15.801, 4.793], "face": "(110)", "cells_in_the_ending": 1, "outer_planes_before_relaxing": "Si, V₃Si at 0.6 Å, V at 1.1 Å, V at 1.5 Å", "on_the_relaxed_bare_face": "each element's outermost atom lies at a depth of 0.0 Å for Si and 0.6 Å for V", "note": "The lattice lengths are the unstrained crystal's, and the bare levels the strained film's.", "bare_work_function_eV": 4.9}, "fit": "2 cells of V₆Si₅(110) on 2 of Sr₃V₂O₈(01-12), with [1-11] along [20-2-1], in 83.1 Å² and 218 atoms; the film is strained by +2.7% and −3.4% in the plane and +0.0% along its normal", "values": {"electron_barrier_eV": 0.78, "hole_barrier_eV": 4.45, "work_of_separation_J_per_m2": 0.99, "shortest_distance_across_A": 1.84, "interface_dipole_eV": 2.15}, "standard_errors": {}, "definitions": {"electron_barrier_eV": "The substrate's conduction edge less the Fermi level.", "hole_barrier_eV": "The Fermi level less the substrate's valence edge.", "work_of_separation_J_per_m2": "The energy to part the interface into two relaxed slabs, with the film still strained.", "shortest_distance_across_A": "The shortest distance between an atom of the substrate and one of the film.", "interface_dipole_eV": "How far joining raises the film's levels against the substrate's, from where a common vacuum level puts them."}, "search": ["the learned potential PET-MAD, with D3's dispersion, relaxed 32 placings of 2 pairs of endings, and has a work of separation of 1.28 J/m² for this one", "Sr₃V₂O₈ ends, before relaxing and in one cell of its face, in SrO, O at 0.5 Å, V at 1.2 Å, SrO₂ at 1.9 Å", "V₆Si₅ ends, before relaxing and in one cell of its face, in Si, V₃Si at 0.6 Å, V at 1.1 Å, V at 1.5 Å"], "other_endings": ["in the same DFT with V₆Si₅ ending in Si, Si at 0.4 Å, Si at 0.7 Å, V₃Si at 1.4 Å, which ranks 0.06 J/m² behind: electron barrier 0.96 eV, hole barrier 4.28 eV, dipole +2.08 eV and work of separation 0.94 J/m², with a bare work function of 5.00 eV for V₆Si₅ and Si–O nearest across (its joined cell's furthest atom, of O, moved 1.18 Å)"], "bonding": "shortest distance across 1.84 Å (Si–O, the film's atom first); contacts within 1.17 times their covalent radii and 0.7 Å of both atoms' shortest: Si–O 1.2 per nm² at 1.84 Å, V–O 9.6 per nm² at 2.03–2.22 Å, V–V 1.2 per nm² at 2.77 Å, Si–Sr 2.4 per nm² at 3.01–3.36 Å, V–Sr 2.4 per nm² at 3.22–3.27 Å", "structure": {"cell_A": [[5.579, 7.445, 0.0], [-5.579, 7.445, 0.0], [0.0, 0.0, 50.4]], "symbols": "O Sr O V O O Sr O O V O Sr O O Sr O V O O Sr O O V O Sr O O Sr O V O O Sr O O V O Sr O O Sr O V O O Sr O O V O Sr O O Sr O V O O Sr O O V O Sr O O Sr O V O O Sr O O V O Sr O O Sr O V O O Sr O O V O Sr O O Sr O V O O Sr O O V O Sr O O Sr O V O O Sr O O V O Sr O O Sr O V O O Sr O O V O Sr O Si Si Si Si V V V V V V Si Si Si Si V V V V V V Si Si Si Si Si Si V V V V V V Si Si Si Si V V V V V V Si Si Si Si Si Si V V V V V V Si Si Si Si V V V V V V Si Si Si Si Si Si V V V V V V Si Si Si Si V V V V V V Si Si", "substrate_atoms": 130, "positions_from_the_learned_potential_A": [[2.36, 3.59, 7.21], [0.08, 10.32, 7.86], [2.17, 6.24, 7.98], [2.67, 4.71, 8.44], [-1.28, 8.73, 9.26], [-4.18, 8.89, 9.37], [0.25, 14.06, 9.57], [1.56, 4.33, 9.73], [-1.24, 12.05, 8.99], [-2.71, 8.6, 10.19], [2.74, 7.09, 10.97], [0.03, 2.87, 11.21], [-2.59, 9.8, 11.41], [-0.07, 5.38, 11.75], [2.8, 4.88, 12.0], [0.04, 8.13, 12.23], [-0.0, 14.05, 12.95], [1.4, 3.37, 13.61], [-1.4, 10.81, 13.61], [-2.79, 8.62, 13.77], [4.18, 6.42, 13.93], [1.4, 6.42, 13.93], [-0.0, 10.63, 14.59], [-0.0, 9.1, 15.33], [2.79, 4.95, 15.53], [-0.0, 11.86, 15.79], [-2.79, 7.47, 16.11], [-0.0, 14.37, 16.37], [-2.79, 10.22, 16.57], [-2.79, 8.69, 17.31], [-1.39, 12.9, 17.97], [1.39, 5.46, 17.97], [-0.0, 10.71, 18.13], [-4.18, 8.51, 18.29], [-1.39, 8.51, 18.29], [2.79, 5.28, 18.95], [2.79, 3.75, 19.68], [0.0, 7.04, 19.89], [2.79, 6.5, 20.15], [0.0, 2.11, 20.46], [-2.79, 9.02, 20.72], [-0.0, 12.31, 20.93], [-0.0, 10.78, 21.66], [-4.18, 7.55, 22.32], [-1.4, 7.55, 22.32], [2.79, 5.35, 22.48], [-1.4, 10.6, 22.64], [1.4, 3.16, 22.64], [-0.0, 14.81, 23.3], [0.0, 13.28, 24.02], [-2.82, 9.04, 24.15], [-0.02, 8.6, 24.53], [2.77, 4.05, 24.85], [-0.06, 11.11, 24.88], [2.96, 6.83, 25.35], [2.81, 5.28, 26.06], [-1.49, 9.27, 27.3], [-4.2, 9.23, 27.6], [-0.04, 14.7, 26.75], [1.32, 5.16, 26.91], [-1.35, 12.43, 26.94], [-2.75, 9.2, 28.51], [-2.35, 7.8, 29.51], [-0.15, 3.84, 28.34], [-1.96, 10.61, 29.6], [2.36, 11.04, 7.21], [0.08, 2.87, 7.86], [-3.41, 6.24, 7.98], [-2.91, 4.71, 8.44], [4.3, 8.73, 9.26], [1.39, 8.89, 9.37], [0.25, 6.61, 9.57], [1.56, 11.77, 9.73], [-1.24, 4.61, 8.99], [2.87, 8.6, 10.19], [-2.84, 7.09, 10.97], [0.03, 10.31, 11.21], [2.99, 9.8, 11.41], [-0.07, 12.82, 11.75], [-2.77, 4.88, 12.0], [0.04, 0.68, 12.23], [-0.0, 6.6, 12.95], [1.4, 10.81, 13.61], [-1.4, 3.37, 13.61], [2.79, 8.62, 13.77], [-1.4, 6.42, 13.93], [-4.18, 6.42, 13.93], [-0.0, 3.19, 14.59], [-0.0, 1.66, 15.33], [-2.79, 4.95, 15.53], [-0.0, 4.41, 15.79], [2.79, 7.47, 16.11], [-0.0, 6.93, 16.37], [2.79, 10.22, 16.57], [2.79, 8.69, 17.31], [-1.39, 5.46, 17.97], [1.39, 12.9, 17.97], [-0.0, 3.26, 18.13], [1.39, 8.51, 18.29], [4.18, 8.51, 18.29], [-2.79, 5.28, 18.95], [-2.79, 3.75, 19.68], [0.0, 14.49, 19.89], [-2.79, 6.5, 20.15], [0.0, 9.56, 20.46], [2.79, 9.02, 20.72], [-0.0, 4.87, 20.93], [-0.0, 3.34, 21.66], [1.4, 7.55, 22.32], [4.18, 7.55, 22.32], [-2.79, 5.35, 22.48], [-1.4, 3.16, 22.64], [1.4, 10.6, 22.64], [-0.0, 7.37, 23.3], [0.01, 5.87, 24.08], [2.78, 9.04, 24.27], [0.07, 1.13, 24.54], [-2.83, 4.09, 24.8], [-0.04, 3.64, 24.94], [-2.82, 6.88, 25.24], [-2.85, 5.34, 25.96], [-1.35, 2.1, 26.73], [1.57, 9.03, 26.99], [-0.11, 7.27, 26.66], [1.31, 12.58, 26.86], [-1.41, 5.19, 26.86], [3.05, 9.04, 27.87], [3.89, 7.74, 28.83], [0.19, 10.86, 28.18], [2.93, 10.33, 29.05], [-0.35, 1.45, 43.19], [3.52, 7.28, 42.8], [-0.14, 7.45, 42.11], [-2.1, 3.0, 42.05], [1.7, 8.91, 41.7], [-1.16, 5.24, 41.63], [0.29, 3.3, 41.61], [1.89, 6.08, 41.18], [4.53, 8.27, 40.83], [-0.18, 7.41, 39.63], [0.18, 4.75, 39.62], [3.88, 6.22, 39.55], [2.46, 8.07, 39.53], [0.49, 2.04, 39.45], [-1.93, 3.1, 39.43], [1.76, 6.01, 38.3], [4.48, 8.23, 37.8], [-0.97, 5.33, 37.44], [0.42, 3.47, 37.45], [1.86, 9.09, 37.39], [0.02, 7.59, 37.22], [-1.89, 3.1, 36.75], [2.81, 6.89, 36.37], [0.95, 5.35, 35.99], [0.08, 1.7, 35.62], [0.95, 8.4, 35.18], [1.91, 3.14, 35.02], [4.74, 6.93, 34.91], [3.34, 8.78, 34.91], [-0.75, 4.01, 34.56], [2.01, 6.28, 34.06], [0.1, 1.75, 33.05], [3.28, 10.18, 32.86], [1.28, 4.18, 32.94], [-0.15, 6.0, 32.84], [3.6, 7.54, 32.7], [1.18, 8.57, 32.75], [-0.7, 4.01, 31.5], [1.87, 6.08, 31.34], [1.98, 10.65, 30.8], [3.42, 8.86, 30.52], [-0.93, 6.96, 30.69], [0.29, 1.8, 30.57], [0.96, 8.35, 30.29], [-3.14, 5.17, 43.19], [0.73, 11.0, 42.8], [2.65, 3.72, 42.11], [-4.89, 6.72, 42.05], [-1.09, 12.64, 41.7], [-3.95, 8.96, 41.63], [-2.5, 7.02, 41.61], [-0.9, 9.81, 41.18], [1.74, 11.99, 40.83], [2.61, 3.69, 39.63], [-2.6, 8.48, 39.62], [1.09, 9.95, 39.55], [-0.33, 11.79, 39.53], [-2.3, 5.77, 39.45], [-4.72, 6.82, 39.43], [-1.03, 9.73, 38.3], [1.69, 11.95, 37.8], [-3.76, 9.06, 37.44], [-2.36, 7.2, 37.45], [-0.93, 12.81, 37.39], [2.81, 3.87, 37.22], [-4.68, 6.82, 36.75], [0.02, 10.61, 36.37], [-1.84, 9.08, 35.99], [-2.71, 5.42, 35.62], [-1.84, 12.12, 35.16], [-0.89, 6.89, 34.98], [1.96, 10.65, 34.94], [0.55, 12.53, 34.93], [-3.5, 7.75, 34.55], [-0.82, 9.95, 34.07], [-2.7, 5.39, 33.04], [0.51, 14.04, 32.88], [-1.53, 7.88, 32.82], [-2.94, 9.71, 32.85], [0.82, 11.21, 32.86], [-1.53, 12.38, 32.72], [-3.48, 7.66, 31.21], [-0.84, 10.03, 31.37], [4.81, 7.05, 30.57], [0.61, 12.6, 30.94], [2.05, 3.33, 30.84], [-2.61, 5.34, 30.5], [-1.75, 12.32, 30.26]], "relaxed_positions_A": [[2.36, 3.59, 7.21], [0.08, 10.32, 7.86], [2.17, 6.24, 7.98], [2.67, 4.71, 8.44], [-1.28, 8.73, 9.26], [-4.18, 8.89, 9.37], [0.25, 14.06, 9.57], [1.56, 4.33, 9.73], [-1.24, 12.05, 8.99], [-2.71, 8.6, 10.19], [2.74, 7.09, 10.97], [0.03, 2.87, 11.21], [-2.59, 9.8, 11.41], [-0.07, 5.38, 11.75], [2.8, 4.88, 12.0], [0.04, 8.13, 12.23], [0.0, 14.05, 12.95], [1.4, 3.37, 13.61], [-1.4, 10.81, 13.61], [-2.79, 8.62, 13.77], [4.18, 6.42, 13.93], [1.4, 6.42, 13.93], [0.0, 10.63, 14.59], [0.0, 9.1, 15.33], [2.79, 4.95, 15.53], [0.0, 11.86, 15.79], [-2.79, 7.47, 16.11], [0.0, 14.37, 16.37], [-2.79, 10.22, 16.57], [-2.79, 8.69, 17.31], [-1.39, 12.9, 17.97], [1.39, 5.46, 17.97], [0.0, 10.71, 18.13], [-4.18, 8.51, 18.29], [-1.39, 8.51, 18.29], [2.79, 5.28, 18.95], [2.79, 3.75, 19.68], [0.0, 7.04, 19.89], [2.79, 6.5, 20.15], [0.0, 2.11, 20.46], [-2.79, 9.02, 20.72], [0.0, 12.31, 20.93], [0.0, 10.78, 21.66], [-4.18, 7.55, 22.32], [-1.4, 7.55, 22.32], [2.79, 5.35, 22.48], [-1.4, 10.6, 22.64], [1.4, 3.16, 22.64], [0.0, 14.81, 23.3], [0.01, 13.25, 23.94], [-2.82, 9.05, 24.25], [-0.04, 8.58, 24.54], [2.76, 4.05, 24.84], [-0.1, 11.11, 24.97], [2.95, 6.8, 25.23], [2.78, 5.3, 26.03], [-1.52, 9.45, 27.17], [-4.21, 9.28, 27.46], [-0.03, 14.74, 26.89], [1.28, 5.21, 26.85], [-1.38, 12.49, 26.93], [-2.78, 9.33, 28.45], [-2.33, 7.91, 29.42], [-0.13, 3.82, 28.31], [-1.83, 10.63, 29.61], [2.36, 11.04, 7.21], [0.08, 2.87, 7.86], [-3.41, 6.24, 7.98], [-2.91, 4.71, 8.44], [4.3, 8.73, 9.26], [1.39, 8.89, 9.37], [0.25, 6.61, 9.57], [1.56, 11.77, 9.73], [-1.24, 4.61, 8.99], [2.87, 8.6, 10.19], [-2.84, 7.09, 10.97], [0.03, 10.31, 11.21], [2.99, 9.8, 11.41], [-0.07, 12.82, 11.75], [-2.77, 4.88, 12.0], [0.04, 0.68, 12.23], [0.0, 6.6, 12.95], [1.4, 10.81, 13.61], [-1.4, 3.37, 13.61], [2.79, 8.62, 13.77], [-1.4, 6.42, 13.93], [-4.18, 6.42, 13.93], [0.0, 3.19, 14.59], [0.0, 1.66, 15.33], [-2.79, 4.95, 15.53], [0.0, 4.41, 15.79], [2.79, 7.47, 16.11], [0.0, 6.93, 16.37], [2.79, 10.22, 16.57], [2.79, 8.69, 17.31], [-1.39, 5.46, 17.97], [1.39, 12.9, 17.97], [0.0, 3.26, 18.13], [1.39, 8.51, 18.29], [4.18, 8.51, 18.29], [-2.79, 5.28, 18.95], [-2.79, 3.75, 19.68], [0.0, 14.49, 19.89], [-2.79, 6.5, 20.15], [0.0, 9.56, 20.46], [2.79, 9.02, 20.72], [0.0, 4.87, 20.93], [0.0, 3.34, 21.66], [1.4, 7.55, 22.32], [4.18, 7.55, 22.32], [-2.79, 5.35, 22.48], [-1.4, 3.16, 22.64], [1.4, 10.6, 22.64], [0.0, 7.37, 23.3], [0.0, 5.83, 23.99], [2.77, 9.05, 24.36], [0.1, 1.11, 24.55], [-2.79, 4.09, 24.76], [-0.02, 3.65, 25.0], [-2.78, 6.86, 25.17], [-2.84, 5.34, 25.93], [-1.38, 2.12, 26.66], [1.55, 9.1, 26.88], [-0.2, 7.37, 26.8], [1.28, 12.59, 26.78], [-1.43, 5.2, 26.87], [3.02, 9.1, 27.83], [3.85, 7.82, 28.78], [0.21, 10.9, 28.18], [2.94, 10.39, 28.99], [-0.34, 1.47, 43.19], [3.53, 7.3, 42.8], [-0.13, 7.47, 42.11], [-2.09, 3.02, 42.05], [1.71, 8.94, 41.7], [-1.15, 5.26, 41.63], [0.3, 3.32, 41.61], [1.9, 6.11, 41.18], [4.54, 8.29, 40.83], [-0.17, 7.44, 39.63], [0.19, 4.78, 39.62], [3.89, 6.25, 39.55], [2.47, 8.09, 39.53], [0.5, 2.07, 39.45], [-1.92, 3.12, 39.43], [1.77, 6.03, 38.3], [4.49, 8.25, 37.8], [-0.96, 5.36, 37.44], [0.43, 3.5, 37.45], [1.87, 9.11, 37.39], [0.03, 7.61, 37.22], [-1.88, 3.12, 36.75], [2.82, 6.91, 36.37], [0.96, 5.38, 35.99], [0.09, 1.72, 35.62], [0.97, 8.43, 35.18], [1.92, 3.18, 34.97], [4.74, 6.94, 34.89], [3.35, 8.81, 34.89], [-0.7, 4.07, 34.51], [2.0, 6.29, 34.06], [0.07, 1.74, 33.04], [3.27, 10.21, 32.85], [1.28, 4.19, 32.86], [-0.14, 6.03, 32.78], [3.58, 7.53, 32.67], [1.11, 8.53, 32.75], [-0.74, 4.03, 31.47], [1.86, 6.07, 31.26], [1.97, 10.67, 30.77], [3.45, 8.92, 30.56], [-0.94, 6.99, 30.65], [0.32, 1.85, 30.54], [0.98, 8.38, 30.27], [-3.13, 5.19, 43.19], [0.74, 11.02, 42.8], [2.66, 3.75, 42.11], [-4.88, 6.74, 42.05], [-1.08, 12.66, 41.7], [-3.94, 8.98, 41.63], [-2.49, 7.04, 41.61], [-0.89, 9.83, 41.18], [1.75, 12.01, 40.83], [2.62, 3.71, 39.63], [-2.6, 8.5, 39.62], [1.1, 9.97, 39.55], [-0.32, 11.81, 39.53], [-2.29, 5.79, 39.45], [-4.71, 6.84, 39.43], [-1.02, 9.75, 38.3], [1.7, 11.98, 37.8], [-3.75, 9.08, 37.44], [-2.35, 7.22, 37.45], [-0.92, 12.83, 37.39], [2.82, 3.89, 37.22], [-4.67, 6.84, 36.75], [0.03, 10.64, 36.37], [-1.83, 9.1, 35.99], [-2.7, 5.45, 35.62], [-1.83, 12.14, 35.16], [-0.87, 6.92, 34.94], [1.97, 10.67, 34.93], [0.56, 12.54, 34.92], [-3.45, 7.8, 34.49], [-0.82, 9.94, 34.06], [-2.7, 5.39, 33.0], [0.53, 14.06, 32.86], [-1.53, 7.88, 32.77], [-2.93, 9.73, 32.78], [0.81, 11.23, 32.83], [-1.55, 12.39, 32.71], [-3.45, 7.7, 31.12], [-0.81, 10.02, 31.33], [4.86, 7.08, 30.62], [0.64, 12.66, 30.9], [2.09, 3.38, 30.76], [-2.61, 5.37, 30.41], [-1.73, 12.36, 30.23]], "largest_force_eV_per_A": 0.069}, "notes_on_the_results": {"warnings": ["The joined cell has rearranged, moving an atom of O in Sr₃V₂O₈ by 1.2 Å, and another search could end elsewhere."]}, "run_times": ["structure search with the learned potential PET-MAD and D3 (218 atoms): 697 s on 16 vCPUs (AMD EPYC).", "r²SCAN+rVV10 potentials and edges of a bulk crystal in our DFT code (13 atoms): 11 s on 16 vCPUs (AMD EPYC).", "HSE06 band edges of a bulk crystal in our DFT code (13 atoms): 22 s on 16 vCPUs (AMD EPYC).", "r²SCAN+rVV10 relaxation of a slab in our DFT code, 5 runs (88 to 218 atoms): 188 to 1,096 s each on 16 vCPUs (Intel Xeon).", "r²SCAN+rVV10 single point of a slab in our DFT code, 2 runs (218 atoms): 294 to 404 s each on 60 vCPUs (Intel Xeon).", "r²SCAN+rVV10 single point of a slab in our DFT code, 3 runs (88 to 130 atoms): 102 to 177 s each on 16 vCPUs (AMD EPYC, Intel Xeon)."]}